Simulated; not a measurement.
{"formula": "Hf2Rh3", "space_group": "C2/m", "property": "orbital make-up of the electronic states", "method": {"name": "r²SCAN, with Löwdin's projections of the states", "program": "our DFT code", "known_error": "In our tests on 61 crystals, our DFT code and VASP agreed within 0.05 eV on a centre and 1 point on a share nine times in ten, but another choice of orbitals often changes a share by 10 to 60% of itself, and typically moves a centre by 0.1 eV, or by 0.3 for an early metal's d and 0.7 for a metal's p."}, "notes": ["Our DFT code projects the states on free atoms' orbitals, made orthogonal by Löwdin's method, and our own script averages over energy, so counts and shares are approximate.", "A shell's centre is the mean energy of the middle 80% of its filled states, over all its element's atoms, and its marks are the means around their 10% and 90% points. Its count includes its share of the bonds, so a formally empty shell has one too.", "Energies are from the Fermi level, and states are counted down to −12 eV, or −17 for Hf 5d. A shell may have gaps between its marks, so its centre is a mean and needn't be a level. Weight in a distant band can pull a mark far out, and the centre too.", "Densities of states are of both spins, and are converged to about 5%, except beside narrow peaks and in dips. Those at the Fermi level are averaged over about 0.1 eV, so beside a steep edge they take in its tail.", "The rest of the states lies in shells that aren't named, such as most elements' outer s, or in no orbital, as between the atoms. Most metals' empty p shells aren't projected on, so their neighbours' counts and shares take in part of that weight.", "These states are calculated without spin–orbit coupling, which would split Hf 5d."], "structure": {"cell": {"a": 14.685, "b": 4.28, "c": 5.572, "beta": 111.06}, "sites": [["Hf", "4i", 0.1966, 0, 0.1245], ["Hf", "4i", 0.4185, 0, 0.6586], ["Rh", "2a", 0, 0, 0], ["Rh", "2c", 0, 0, 0.5], ["Rh", "4i", 0.2048, 0, 0.6182], ["Rh", "4i", 0.3852, 0, 0.1476]], "relaxed_in": "r²SCAN", "starting_structure": "a guess, made by putting other elements into another crystal's structure, and relaxing or resizing it with learned potentials"}, "values": {"filled_shells": {"Hf 5d": {"electrons_per_atom": 2.8, "centre_eV": -3.23, "lower_mark_eV": -5.0, "upper_mark_eV": -0.9}, "Rh 4d": {"electrons_per_atom": 8.3, "centre_eV": -2.99, "lower_mark_eV": -4.7, "upper_mark_eV": -1.2}}, "states_at_the_fermi_level_per_eV_per_atom": 0.35, "mean_states_per_eV_per_atom_in_ranges_from_the_fermi_level": {"−1.5 to 0 eV": 0.65, "−0.3 to 0 eV": 0.37, "0 to 0.3 eV": 0.36, "0 to 1.5 eV": 0.63}, "shares_at_the_fermi_level_percent": {"Rh 4d": 47, "Hf 5d": 34, "the rest": 19}, "states_at_the_fermi_level_per_eV_per_atom_of_its_element": {"Hf 5d": 0.3, "Rh 4d": 0.28}}, "ground_state": {"method": "r²SCAN", "program": "our DFT code", "energy_above_hull_meV_per_atom": 0, "magnetic_order": "none"}, "notes_on_the_results": {"notes": ["Within 1.5 eV of the Fermi level the density of states, per eV and atom and averaged over about 0.1 eV, is highest (1.09) at the lower end of that range. Within 1.5 eV of the Fermi level it is lowest (0.32) at +0.40 eV."]}, "run_times": {"this_property": ["Our DFT code, r²SCAN single point with density of states (10 atoms, 567 k-points, 3,328-point k-mesh for the density of states): 87 s on 16 vCPUs (AMD EPYC)."]}}